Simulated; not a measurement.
{"series": "Adsorption of N on hydroxylated (0001) faces of semiconductors", "what_changes": "the compound", "about": "These values are gathered from the members' own records, and the series may have further members that aren't given here. A pair of members is compared in the methods that have both. The methods disagree on it if two put it in opposite orders, each by more than any stated margin, and it's otherwise too close to tell if one is within that margin. Signs are counted likewise. A percentage is null where the mean size is within the margin. Agreement between methods doesn't show that they're right.", "quantities": [{"quantity": "adsorption energy, in eV", "methods_and_checks": ["Plane-wave PAW DFT, with one adsorbate in a periodic slab's cell. A learned potential proposed the poses, r²SCAN+rVV10 relaxed the best, and the other functionals took its lowest structure, which they relaxed again on metals and left as it was elsewhere, so another form may be lower in them. Each value is for the lowest structure found in which the adsorbate stays whole, counted from the clean slab and the free adsorbate, and is negative for binding. A member that reacted in every start, or in effect in its lowest structure, is missing. Reactions weren't searched for and no barrier was calculated, so a member with no remark on a lower product may be only metastable too. Members can also differ in their cell, as each one's coverage shows, and unlike surfaces in their slab's thickness and in how fully they're ended."], "members": [{"member": "4H-SiC(0001), with one OH on each top Si atom", "note": "1.0 per nm²; no bond to the surface; the search also met a lower product of a reaction, at -1.42 eV in r²SCAN+rVV10; its class is unchecked against measurements", "r²SCAN+rVV10": -0.08, "rev-vdW-DF2": -0.08, "RPBE-D3": -0.07, "HSE06-D3": -0.06, "ωB97M-V": -0.07}, {"member": "AlN(0001), with OH on three in four of the top Al atoms and H₂O on the rest", "note": "1.0 per nm²; no bond to the surface; counted from a metastable form of the clean slab; the search also met a lower product of a reaction, at -1.80 eV in r²SCAN+rVV10; its class is unchecked against measurements", "r²SCAN+rVV10": -0.08, "rev-vdW-DF2": -0.09, "RPBE-D3": -0.08, "HSE06-D3": -0.07, "ωB97M-V": -0.07}, {"member": "GaN(0001), with OH on three in four of the top Ga atoms and H₂O on the rest", "note": "1.0 per nm²; N bonded to the surface's N at 1.36 Å, with 2 Ga–N bonds of the slab opened, reaching below the outermost atoms; counted from a metastable form of the clean slab; the search also met a lower product of a reaction, at -2.18 eV in r²SCAN+rVV10; its class is unchecked against measurements", "r²SCAN+rVV10": -1.07, "rev-vdW-DF2": -1.35, "RPBE-D3": -1.05, "HSE06-D3": -1.07, "ωB97M-V": -0.85}, {"member": "hydroxylated wurtzite ZnO(0001), with 5.6 bridging OH per nm²", "note": "0.9 per nm²; N bonded to the surface's O at 1.39 Å, with 4 Zn–O bonds of the slab opened; its class is unchecked against measurements", "r²SCAN+rVV10": -1.82, "rev-vdW-DF2": -2.22, "RPBE-D3": -2.1, "HSE06-D3": -1.89, "ωB97M-V": -1.58}], "agreement": {"margin": 0.05, "all methods": {"on_each_member's_sign": {"agree": 4, "disagree": 0}, "on_each_pair's_order": {"agree": 5, "disagree": 0, "too_close_to_tell": 1}}, "rev-vdW-DF2 against r²SCAN+rVV10": {"on_each_member's_sign": {"agree": 4, "disagree": 0}, "on_each_pair's_order": {"agree": 5, "disagree": 0, "too_close_to_tell": 1}, "mean_difference": -0.173, "mean_absolute_difference_as_percent_of_the_mean_size": 22.6, "mean_absolute_difference_in_changes_between_members_as_percent_of_their_mean_size": 23.7}, "RPBE-D3 against r²SCAN+rVV10": {"on_each_member's_sign": {"agree": 4, "disagree": 0}, "on_each_pair's_order": {"agree": 5, "disagree": 0, "too_close_to_tell": 1}, "mean_difference": -0.0625, "mean_absolute_difference_as_percent_of_the_mean_size": 10.2, "mean_absolute_difference_in_changes_between_members_as_percent_of_their_mean_size": 14.7}, "HSE06-D3 against r²SCAN+rVV10": {"on_each_member's_sign": {"agree": 4, "disagree": 0}, "on_each_pair's_order": {"agree": 5, "disagree": 0, "too_close_to_tell": 1}, "mean_difference": -0.01, "mean_absolute_difference_as_percent_of_the_mean_size": 3.3, "mean_absolute_difference_in_changes_between_members_as_percent_of_their_mean_size": 4.5}, "ωB97M-V against r²SCAN+rVV10": {"on_each_member's_sign": {"agree": 4, "disagree": 0}, "on_each_pair's_order": {"agree": 5, "disagree": 0, "too_close_to_tell": 1}, "mean_difference": 0.12, "mean_absolute_difference_as_percent_of_the_mean_size": 15.7, "mean_absolute_difference_in_changes_between_members_as_percent_of_their_mean_size": 14.5}}}]}